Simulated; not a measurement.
{"property": "segregation of a dopant, solute or vacancy to a planar fault", "host": "InN", "host_structure": "wurtzite", "fault": "I2 stacking fault on (0 0 0 1)", "guest": "Al on a site of In, neutral", "series": ["Guests on sites of In at the I2 stacking fault on (0 0 0 1) in wurtzite InN"], "definition": "A segregation energy is that of the cell with the guest at a site, less that with it at the reference, 11.1 Å from the fault's middle. A negative one means that the fault binds the guest. The record is for this charge alone, which needn't be the stable one.", "method": "r²SCAN, with plane waves and PAW, in a fixed periodic cell of 192 sites, in which the faults lie 23 Å apart and the guest 12.3 Å from its images. The learned potential PET-MAD, which knows no charge, relaxed 24 starts, with the guest or its neighbours pushed off each site. r²SCAN relaxed every atom, from each ideal site, shaken and without symmetry. The plane waves faded out smoothly about a cutoff of 510 eV, with Gaussian smearing of 0.01 eV, and energies are taken to zero width. The k-mesh was 2×2×1, shifted off Γ. The DFT code's search for lower electronic states ran on each final structure, and included magnetic ones. HSE06 and PBEsol repeated the main sites as single points on r²SCAN's structures, at 480 and 480 eV. The structures were scaled by 0.998 for PBEsol, which brings the pure host to that functional's own volume. There is no spin–orbit coupling, and no vibration or temperature. Neighbours are listed out to 2.64 Å, or to 1.22 times the nearest one's distance if that is more.", "known_errors": "No segregation energy has been checked against a measurement. Wider or longer cells moved ten guests' energies by 0.003 eV (3%) on average, and at most by 0.019. A search with about three times the starts, and harder shakes, changed one of 32 cases drawn at random by over 0.01 eV: an interstitial H, by 0.08. None of those guests had a lone pair.", "segregation_energy_on_the_site_nearest_the_fault's_middle_eV": {"r2SCAN": 0.031, "HSE06": 0.036, "PBEsol": 0.024}, "agreement": "The methods agree on the sign. They span 0.012, or 40% of their mean size.", "lowest_site_near_the_fault": {"height_ang": -5.39, "segregation_energy_eV": {"r2SCAN": 0.001, "HSE06": 0.001, "PBEsol": 0.001}}, "sites": [{"height_ang": 0.35, "segregation_energy_eV": {"r2SCAN": 0.031, "HSE06": 0.036, "PBEsol": 0.024}, "r2SCAN": {"without_the_guest": {"stacking": "cubic", "neighbours_ang": "3 N at 2.166, 1 N at 2.174", "bader_charge_e": 1.54}, "neighbours_ang": "4 N at 1.939", "move_off_the_site_ang": 0.01, "bader_charge_e": 2.48, "gap_on_a_mesh_that_misses_the_band_edges_eV": 1.15}}, {"height_ang": -2.53, "segregation_energy_eV": {"r2SCAN": 0.022, "HSE06": 0.024, "PBEsol": 0.015}, "r2SCAN": {"without_the_guest": {"stacking": "cubic", "neighbours_ang": "3 N at 2.164, 1 N at 2.174", "bader_charge_e": 1.55}, "neighbours_ang": "4 N at 1.939", "move_off_the_site_ang": 0.01, "bader_charge_e": 2.48, "gap_on_a_mesh_that_misses_the_band_edges_eV": 1.16}}, {"height_ang": 3.22, "segregation_energy_eV": {"r2SCAN": 0.01}, "r2SCAN": {"without_the_guest": {"stacking": "hexagonal", "neighbours_ang": "4 N at 2.165", "bader_charge_e": 1.54}, "neighbours_ang": "1 N at 1.933, 3 N at 1.941", "move_off_the_site_ang": 0.02, "bader_charge_e": 2.48, "gap_on_a_mesh_that_misses_the_band_edges_eV": 1.13}}, {"height_ang": -5.39, "segregation_energy_eV": {"r2SCAN": 0.001, "HSE06": 0.001, "PBEsol": 0.001}, "r2SCAN": {"without_the_guest": {"stacking": "hexagonal", "neighbours_ang": "3 N at 2.163, 1 N at 2.168", "bader_charge_e": 1.55}, "neighbours_ang": "1 N at 1.934, 3 N at 1.940", "move_off_the_site_ang": 0.01, "bader_charge_e": 2.48, "gap_on_a_mesh_that_misses_the_band_edges_eV": 1.16}}, {"height_ang": 8.95, "segregation_energy_eV": {"r2SCAN": 0.0}, "r2SCAN": {"without_the_guest": {"stacking": "hexagonal", "neighbours_ang": "3 N at 2.163, 1 N at 2.168", "bader_charge_e": 1.55}, "neighbours_ang": "1 N at 1.934, 3 N at 1.940", "move_off_the_site_ang": 0.01, "bader_charge_e": 2.48, "gap_on_a_mesh_that_misses_the_band_edges_eV": 1.12}}, {"height_ang": -11.12, "role": "the reference", "stands_at_eV": 0.0, "r2SCAN": {"without_the_guest": {"stacking": "hexagonal", "neighbours_ang": "3 N at 2.163, 1 N at 2.168", "bader_charge_e": 1.55}, "neighbours_ang": "1 N at 1.934, 3 N at 1.940", "move_off_the_site_ang": 0.01, "bader_charge_e": 2.48, "gap_on_a_mesh_that_misses_the_band_edges_eV": 1.12}}], "change_in_the_fault's_energy_for_each_percent_of_those_sites_mJ_per_m2": {"about": "It's an estimate for dilute guests spread at random, with no segregation. One part sums the energies on the 4 atomic planes of In nearest the fault, and is uncertain by about 0.3, from the reference alone. The other is from the fault's own stress, as each per cent changes the lattice by −0.131%, taken as alike along all axes.", "r2SCAN": -0.5, "its_parts": {"from_the_sites": 1.0, "from_the_lattice": -1.4}}, "relaxation_volume_at_the_reference_from_the_cell's_pressure_r2SCAN_ang3": -12.3, "clean_fault_r2SCAN": {"energy_mJ_per_m2": 83.4, "expansion_along_the_normal_ang": 0.038, "volume_for_each_site_ang3": 15.62}, "perfect_crystal_r2SCAN": {"space_group": "P6_3mc (186)", "unstrained_cell_to_which_the_indices_refer": {"a_ang": 3.548, "b_ang": 3.548, "c_ang": 5.722, "alpha": 90.0, "beta": 90.0, "gamma": 120.0}, "bulk_modulus_at_fixed_shape_and_sites_GPa": 140, "unstrained_gap_eV": 0.08}, "structures_r2SCAN": {"about": "The atoms are those nearest the guest, in Å from it, with z along the fault's normal.", "cell_ang": [[10.643, -6.145, 0.0], [0.0, 12.289, 0.0], [-1.774, -1.024, 22.926]], "at_a_height_of_0.35_ang": ["Al 0.000 0.000 0.000", "N 0.000 0.000 1.937", "N -1.588 -0.917 -0.633", "N 0.000 1.834 -0.633", "N 1.588 -0.917 -0.633", "In -1.741 1.005 2.811", "In 0.000 -2.010 2.811", "In 1.740 1.005 2.810", "In -1.740 -1.005 -2.828", "In 0.000 2.009 -2.828", "In 1.740 -1.005 -2.828", "In 1.744 3.019 -0.010", "In 3.486 0.001 -0.010", "In -1.742 -3.020 -0.010", "In -3.486 0.001 -0.010", "In -1.744 3.019 -0.010", "In 1.742 -3.020 -0.010"], "at_the_reference": ["Al 0.000 0.000 0.000", "N 0.000 0.000 1.934", "N 1.589 0.917 -0.629", "N 0.000 -1.835 -0.629", "N -1.589 0.917 -0.629", "In 1.740 1.004 2.797", "In 0.001 -2.009 2.797", "In -1.740 1.005 2.797", "In 1.740 1.004 -2.819", "In -1.740 1.004 -2.819", "In 0.000 -2.009 -2.819", "In 1.740 3.023 -0.014", "In 3.488 -0.005 -0.014", "In -1.748 -3.018 -0.013", "In 1.748 -3.018 -0.014", "In -3.488 -0.005 -0.014", "In -1.740 3.023 -0.014", "N 0.000 0.000 -3.591"]}, "run_times": ["r²SCAN relaxation of the perfect crystal, in the DFT code (4 atoms): 14 s on 8 vCPUs (AMD EPYC).", "r²SCAN relaxation of a fault, with single points of it and of the perfect crystal, in the DFT code (16 atoms): 78 s on 16 vCPUs (AMD EPYC).", "a search of a guest's sites and forms on the learned potential PET-MAD (192 atoms): 89 s on 16 vCPUs (Intel Xeon).", "r²SCAN runs of the wide cell without a guest, in the DFT code, 2 runs (192 atoms): 50 to 160 s each on 16 vCPUs (AMD EPYC, Intel Xeon).", "r²SCAN relaxation and single point of a guest at one site, in the DFT code, 6 runs (192 atoms): 335 to 1,185 s each on 16 vCPUs (AMD EPYC, Intel Xeon).", "HSE06 single points on r²SCAN's structures, in the DFT code (192 atoms): 93 s on one H100.", "PBEsol search for the perfect crystal's volume, in the DFT code (4 atoms): 5 s on 8 vCPUs (AMD EPYC).", "PBEsol single points on r²SCAN's structures, in the DFT code, 4 runs (192 atoms): 317 to 494 s each on 16 vCPUs (AMD EPYC, AMD EPYC 9755, Intel Xeon)."]}